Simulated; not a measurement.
{"material": "Pm-3m VTc(110) on R-3m RbSmS₂(10-14)", "family": "metals on semiconductors and insulators", "design": {"substrate": "RbSmS2", "film": "VTc", "fit": 1}, "method": "One abrupt interface between two stoichiometric slabs in vacuum, at 0 K, with the film strained to the substrate. Indices are on the axes of each space group's standard setting. Each crystal was relaxed beforehand in r²SCAN+rVV10 in VASP. The learned potential PET-MAD ranked its faces and endings, and with D3 chose the arrangement, and but for magnetic metals and some other magnets set the film's thinning and inner displacements and each slab's far face, which DFT holds as they are. r²SCAN+rVV10 in our DFT code (PAW, 480 eV, dipole correction) relaxed up to 6 Å on each side of the interface, and the same atoms of each slab alone, for up to three pairs of endings. The values are those of the pair with the highest work of separation less the cost of its two cuts, which is the potential's less what the bare slabs gain in DFT. Band edges are those of the unstrained bulk crystals in HSE06, plus any spin–orbit shift from r²SCAN in VASP, lined up by the atoms' potentials in each slab's middle, and followed to the interface along any field there.", "check_against_measurements": {"summary": "The barriers were compared with published measurements on 249 pairs, whatever face was measured and with a pair's two barriers related by its measured gap, and were 0.45 eV off for electrons and 0.53 for holes (root mean square), with the largest misses on wide gaps. Their differences between two substrates under one metal beat predicting none, though for electrons only narrowly without the gaps of over 5 eV, but those between two metals on one substrate didn't: they were 0.44 eV off against 0.38, though 70% of those measured at 0.2 eV or more had the right sign. The works were compared with those of 62 pairs, mostly from liquid drops on ceramics or glass and then raised by 28% (the median by which the solid metals' calculated surface energies exceed their liquids' measured surface tensions), and were 0.76 J/m² too high on average, most of all on nitrides, SiC and diamond, and their differences were worse than predicting none (1.04 against 0.54 J/m²). The dipole is unchecked. Where two metals' barriers were calculated to differ by 0.65 eV or more, the measured difference was typically a third of that, so a ranking of metals is the calculation's, and may not hold in real contacts. The 25 electron barriers that were calculated at 0.6 eV or less, with 1.5 eV or more for holes, were 0.5 eV too low on average. About a fifth of the library was added after this comparison: most of its magnets, ordered alloys and semimetals, every crystal of over 24 atoms, and those with Pr, Nd or a noble gas. Eleven electron barriers with those metals, seven of them Cr's, were then 0.77 eV off, or 0.43 without Cr on BN, which was 2.2 eV too low. Three more were stopped unfinished.", "properties": {"electron barrier": {"bar": "missed, with an error in a change of substrate of 0.63 eV, against a bar of 0.40 and 1.31 for predicting no change", "least_change_taken_as_resolved": "0.65 eV"}, "hole barrier": {"bar": "missed, with an error in a change of substrate of 0.80 eV, against a bar of 0.40 and 1.71 for predicting no change", "least_change_taken_as_resolved": "0.8 eV"}}, "failed": {"a barrier's change between two metals on one substrate": "an error of 0.44 eV, against a bar of 0.40 and 0.38 for predicting no change", "work of separation": "an error in a change of 1.04 J/m², against a bar of 0.45 and 0.54 for predicting no change"}}, "known_limit": "Against measurements of liquid metals on crystals with a gap, this method's works of separation did worse than predicting no change. They are those of ideal, clean faces, and can be many times the measured ones, above all on diamond, SiC and nitrides. Where our DFT code holds a lanthanide's 4f shell in the core, it uses pslibrary's PAW files with an added f projector. That projector was set by agreement with VASP, so a repeat in VASP isn't wholly independent.", "warnings": ["The 4f electrons of Sm are held in the core, as for a trivalent atom, by pslibrary's PAW files with an added f projector that was set by agreement with VASP.", "Nothing tests how far the two crystals would react in time, or whether this interface could be grown. Other faces, endings or oxygen contents can give very different values."], "substrate": {"formula": "RbSmS2", "space_group": "R-3m", "lattice_lengths_A": [4.138, 4.138, 22.897], "face": "(10-14)", "cells_in_the_ending": 1, "outer_planes_before_relaxing": "RbSmS, S at 0.4 Å", "on_the_relaxed_bare_face": "each element's outermost atom lies at a depth of 0.0 Å for Rb, 0.0 Å for S and 0.4 Å for Sm", "hse06_gap_eV": 3.09, "r2scan_rvv10_gap_without_spin_orbit_coupling_eV": 2.55, "spin_orbit_coupling_included": true, "bare_ionisation_energy_eV": 5.21, "bare_electron_affinity_eV": 2.12}, "film": {"formula": "VTc", "space_group": "Pm-3m", "lattice_lengths_A": [3.003, 3.003, 3.003], "face": "(110)", "cells_in_the_ending": 1, "outer_planes_before_relaxing": "VTc, VTc at 2.1 Å", "on_the_relaxed_bare_face": "each element's outermost atom lies at a depth of 0.0 Å for Tc and 0.0 Å for V", "note": "The lattice lengths are the unstrained crystal's, and the bare levels the strained film's.", "bare_work_function_eV": 4.94}, "fit": "3 cells of VTc(110) on 1 of RbSmS₂(10-14), with [1-10] along [1-210], in 37.3 Å² and 60 atoms; the film is strained by −0.1% and −2.6% in the plane and +1.5% along its normal", "values": {"electron_barrier_eV": 0.57, "hole_barrier_eV": 2.52, "work_of_separation_J_per_m2": 1.54, "shortest_distance_across_A": 2.43, "interface_dipole_eV": 2.24}, "standard_errors": {}, "definitions": {"electron_barrier_eV": "The substrate's conduction edge less the Fermi level.", "hole_barrier_eV": "The Fermi level less the substrate's valence edge.", "work_of_separation_J_per_m2": "The energy to part the interface into two relaxed slabs, with the film still strained.", "shortest_distance_across_A": "The shortest distance between an atom of the substrate and one of the film.", "interface_dipole_eV": "How far joining raises the film's levels against the substrate's, from where a common vacuum level puts them."}, "search": ["the learned potential PET-MAD, with D3's dispersion, relaxed 32 placings, and has a work of separation of 1.53 J/m² for this one", "RbSmS₂ ends, before relaxing and in one cell of its face, in RbSmS, S at 0.4 Å", "VTc ends, before relaxing and in one cell of its face, in VTc, VTc at 2.1 Å", "the potential has no spin, and was given Y in place of Sm"], "other_endings": [], "bonding": "shortest distance across 2.43 Å (V–S, the film's atom first); contacts within 1.17 times their covalent radii and 0.7 Å of both atoms' shortest: V–S 8.1 per nm² at 2.43–2.56 Å, Tc–S 5.4 per nm² at 2.71 Å, Tc–Sm 5.4 per nm² at 2.79–3.29 Å, Tc–Rb 2.7 per nm² at 3.13 Å", "structure": {"cell_A": [[4.138, 0.0, 0.0], [0.0, 9.005, 0.0], [0.0, 0.0, 43.2]], "symbols": "S Rb Sm S S Rb Sm S S Rb Sm S S Rb Sm S S Rb Sm S S Rb Sm S V Tc V Tc V Tc V Tc V Tc V Tc V Tc V Tc V Tc V Tc V Tc V Tc V Tc V Tc V Tc V Tc V Tc V Tc", "substrate_atoms": 24, "positions_from_the_learned_potential_A": [[0.0, 2.27, 7.44], [2.07, 8.54, 7.42], [2.07, 3.98, 7.86], [0.0, 5.89, 7.85], [2.07, 4.09, 10.49], [0.0, 1.41, 10.59], [4.14, 5.98, 10.6], [2.07, 7.82, 10.82], [0.0, 5.89, 13.37], [2.07, 3.3, 13.58], [2.07, 7.8, 13.58], [4.14, 0.71, 13.8], [2.07, 7.79, 16.41], [0.0, 5.2, 16.62], [0.0, 0.7, 16.62], [2.07, 2.61, 16.83], [0.0, 0.67, 19.32], [2.07, 6.99, 19.59], [2.07, 2.53, 19.58], [0.0, 4.4, 19.93], [2.08, 2.26, 22.35], [0.02, 8.73, 22.27], [0.01, 4.04, 22.69], [2.09, 6.2, 23.32], [0.01, 7.8, 35.78], [2.08, 0.3, 35.76], [2.08, 7.81, 33.71], [0.01, 0.3, 33.7], [0.01, 7.81, 31.57], [2.08, 0.3, 31.58], [2.08, 7.81, 29.44], [0.01, 0.3, 29.45], [0.01, 7.81, 27.29], [2.08, 0.31, 27.31], [2.08, 7.84, 25.21], [0.01, 0.29, 25.29], [0.01, 1.8, 35.78], [2.08, 3.3, 35.76], [2.08, 1.81, 33.71], [0.01, 3.3, 33.7], [0.01, 1.8, 31.57], [2.08, 3.3, 31.58], [2.08, 1.8, 29.44], [0.01, 3.31, 29.46], [0.01, 1.79, 27.31], [2.08, 3.29, 27.36], [2.08, 1.83, 24.95], [0.01, 3.26, 25.35], [0.01, 4.8, 35.78], [2.08, 6.3, 35.76], [2.08, 4.81, 33.71], [0.01, 6.3, 33.7], [0.01, 4.81, 31.57], [2.08, 6.31, 31.58], [2.08, 4.81, 29.46], [0.01, 6.31, 29.43], [0.01, 4.82, 27.33], [2.08, 6.31, 27.27], [2.08, 4.73, 25.26], [0.01, 6.27, 25.09]], "relaxed_positions_A": [[0.0, 2.27, 7.44], [2.07, 8.54, 7.42], [2.07, 3.98, 7.86], [0.0, 5.89, 7.85], [2.07, 4.09, 10.49], [0.0, 1.41, 10.59], [4.14, 5.98, 10.6], [2.07, 7.82, 10.82], [0.0, 5.89, 13.37], [2.07, 3.3, 13.58], [2.07, 7.8, 13.58], [4.14, 0.71, 13.8], [2.07, 7.79, 16.41], [0.0, 5.2, 16.62], [0.0, 0.7, 16.62], [2.07, 2.61, 16.83], [0.0, 0.64, 19.37], [2.07, 7.04, 19.62], [2.07, 2.55, 19.65], [0.0, 4.48, 19.93], [2.08, 2.22, 22.42], [0.01, 8.71, 22.32], [0.01, 4.09, 22.76], [2.08, 6.21, 23.46], [0.01, 7.82, 35.91], [2.08, 0.31, 35.88], [2.08, 7.83, 33.84], [0.01, 0.32, 33.83], [0.01, 7.82, 31.7], [2.08, 0.32, 31.71], [2.08, 7.82, 29.55], [0.01, 0.31, 29.56], [0.01, 7.83, 27.39], [2.08, 0.33, 27.43], [2.08, 7.91, 25.35], [0.01, 0.32, 25.38], [0.01, 1.81, 35.91], [2.08, 3.32, 35.88], [2.08, 1.82, 33.84], [0.01, 3.32, 33.83], [0.01, 1.82, 31.7], [2.08, 3.32, 31.71], [2.08, 1.83, 29.56], [0.01, 3.32, 29.57], [0.01, 1.8, 27.4], [2.08, 3.3, 27.45], [2.08, 1.9, 24.96], [0.01, 3.26, 25.42], [0.01, 4.81, 35.91], [2.08, 6.32, 35.88], [2.08, 4.82, 33.84], [0.01, 6.32, 33.83], [0.01, 4.82, 31.7], [2.08, 6.32, 31.71], [2.08, 4.83, 29.56], [0.01, 6.32, 29.54], [0.01, 4.84, 27.44], [2.08, 6.33, 27.39], [2.08, 4.76, 25.41], [0.01, 6.28, 25.21]], "largest_force_eV_per_A": 0.067}, "run_times": ["structure search with the learned potential PET-MAD and D3 (60 atoms): 109 s on 16 vCPUs (AMD EPYC).", "r²SCAN+rVV10 potentials and edges of a bulk crystal in our DFT code (4 atoms): 11 s on 16 vCPUs (AMD EPYC).", "HSE06 band edges of a bulk crystal in our DFT code (4 atoms): 29 s on 16 vCPUs (AMD EPYC).", "r²SCAN+rVV10 relaxation of a slab in our DFT code, 3 runs (24 to 60 atoms): 64 to 144 s each on 16 vCPUs (AMD EPYC, Intel Xeon).", "r²SCAN+rVV10 single point of a slab in our DFT code, 3 runs (24 to 60 atoms): 18 to 123 s each on 16 vCPUs (AMD EPYC, Intel Xeon)."]}